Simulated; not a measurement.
{"material": "amorphous Ge₃₅Sb₁₂S₅₃", "family": "chalcogenide glasses", "design": {"Ge": 35, "As": 0, "Sb": 12, "Si": 0, "Ga": 0, "chalcogens": {"S": 100}}, "nominal_atomic_percent": {"Ge": 35, "Sb": 12, "S": 53.0}, "method": "One small cell of this glass, which a learned potential quenched from the melt. r²SCAN-D3 in the DFT code relaxed the atoms without spin, in a cell whose volume the potential had set, and HSE06 was run on the result. A gap lies between a cell's highest filled and lowest empty levels at Γ. The gap without tail states leaves about four orbitals per hundred atoms out of each band. The formation energy is from the elements' crystals, with no correction. The quench is many orders of magnitude faster than any real melt's, and the glass has no hydrogen or pores, so a deposited film may be denser or lighter. This composition may crystallise or unmix when it is really melted. In tests r²SCAN-D3 lowered the potential's resting cells by 20 to 75 meV/atom, so the potential's structures are approximate.", "check_against_measurements": "None of these values has been checked against measurements.", "atoms_in_the_cell": {"Ge": 29, "S": 44, "Sb": 10}, "shows_crystalline_order": false, "formation_energy_ev_per_atom": -0.192, "r2scan_gap_ev": 0.688, "r2scan_gap_without_tail_states_ev": 1.866, "hse06_gap_ev": 1.042, "hse06_gap_without_tail_states_ev": 2.318, "relaxation": {"converged": true, "steps": 19, "energy_change_ev": -1.764, "largest_force_left_ev_per_angstrom": 0.053}, "structure_from_the_learned_potential": {"cubic_cell_side_angstrom": 12.955, "positions_angstrom": {"Ge": [[5.957, 7.166, 1.532], [9.247, 2.654, 10.14], [10.408, 5.83, 8.511], [1.309, 11.903, 7.728], [12.659, 9.462, 1.614], [12.869, 3.286, 3.795], [4.767, 4.109, 7.626], [7.808, 10.949, 4.985], [4.206, 2.206, 6.046], [5.073, 1.647, 9.935], [7.572, 1.255, 3.7], [8.518, 7.908, 6.143], [0.526, 10.494, 4.682], [1.168, 10.764, 11.242], [11.929, 4.484, 1.716], [5.261, 6.819, 5.819], [3.102, 0.577, 3.059], [9.53, 0.159, 7.056], [6.562, 6.771, 11.155], [7.933, 3.317, 1.171], [1.166, 1.221, 4.56], [10.615, 4.463, 12.413], [8.201, 11.838, 10.943], [3.368, 6.742, 12.194], [2.885, 8.818, 8.187], [2.541, 0.8, 12.442], [8.59, 5.44, 5.261], [6.744, 5.042, 8.95], [2.55, 7.983, 3.312]], "S": [[11.554, 3.599, 5.612], [5.694, 11.699, 4.778], [3.828, 8.264, 1.093], [11.696, 11.624, 1.31], [9.153, 2.891, 3.094], [8.678, 4.572, 7.603], [4.451, 2.366, 3.816], [6.943, 3.245, 10.422], [1.396, 7.343, 9.206], [7.563, 1.515, 6.177], [0.894, 9.732, 6.781], [11.522, 6.875, 6.878], [8.635, 0.457, 9.359], [12.099, 12.099, 8.682], [12.606, 12.545, 4.987], [11.988, 4.421, 9.193], [9.644, 2.333, 12.576], [1.781, 1.844, 1.399], [7.114, 8.519, 12.791], [9.971, 10.482, 11.273], [4.62, 7.818, 10.44], [3.564, 5.908, 6.943], [11.944, 9.133, 3.87], [1.645, 4.743, 4.071], [4.61, 1.562, 12.256], [0.771, 5.455, 0.729], [1.219, 1.36, 10.745], [9.237, 12.279, 3.819], [2.01, 1.899, 6.558], [3.611, 3.398, 9.426], [2.662, 10.955, 9.552], [7.974, 8.915, 4.116], [6.462, 10.844, 10.054], [6.514, 7.905, 7.316], [6.337, 5.136, 4.817], [5.376, 5.517, 12.792], [2.278, 10.395, 3.368], [5.846, 11.442, 1.236], [10.93, 8.1, 0.662], [8.497, 10.987, 7.101], [9.591, 7.234, 10.007], [2.397, 11.565, 0.028], [4.549, 8.381, 4.452], [8.805, 5.554, 0.647]], "Sb": [[12.265, 12.718, 11.058], [10.317, 6.563, 2.448], [0.144, 4.933, 7.003], [10.939, 9.264, 9.332], [5.22, 10.111, 12.131], [2.654, 4.362, 1.867], [9.406, 10.889, 1.592], [7.609, 12.903, 0.391], [5.66, 0.076, 6.847], [0.153, 8.255, 11.076]]}}, "structure_relaxed_by_dft": {"cubic_cell_side_angstrom": 12.955, "positions_angstrom": {"Ge": [[5.649, 6.931, 1.301], [9.046, 2.591, 10.407], [10.472, 5.667, 8.624], [1.0, 12.074, 7.66], [12.795, 9.499, 1.644], [0.053, 3.247, 3.787], [4.719, 4.379, 7.539], [8.034, 11.059, 4.976], [4.235, 2.217, 6.177], [4.676, 1.916, 9.856], [7.263, 1.308, 3.966], [8.894, 8.163, 6.219], [0.582, 10.506, 4.726], [1.01, 10.845, 11.26], [11.93, 4.308, 1.717], [5.459, 6.979, 5.606], [3.33, 0.504, 3.03], [9.888, 0.062, 7.368], [6.379, 6.612, 10.921], [7.779, 3.606, 1.586], [1.355, 1.188, 4.524], [10.514, 4.322, 12.56], [8.134, 11.738, 11.006], [3.199, 5.991, 11.003], [2.711, 9.104, 8.073], [2.413, 0.846, 12.415], [8.567, 5.398, 4.989], [6.824, 5.049, 8.851], [2.783, 8.141, 3.409]], "S": [[11.73, 3.683, 5.592], [5.927, 11.942, 4.786], [3.54, 7.887, 1.111], [11.827, 11.755, 1.223], [9.01, 3.457, 3.671], [8.749, 4.47, 7.721], [4.621, 2.356, 3.969], [6.726, 3.174, 10.262], [1.495, 7.496, 9.315], [7.603, 1.627, 6.294], [0.608, 9.799, 6.887], [11.607, 6.813, 7.101], [8.598, 0.4, 9.454], [11.846, 12.009, 8.773], [12.721, 12.599, 5.083], [12.019, 4.165, 9.198], [9.313, 2.292, 12.805], [1.835, 1.804, 1.471], [7.012, 8.214, 12.463], [9.895, 10.361, 11.333], [4.59, 7.524, 9.957], [3.65, 6.113, 6.609], [11.967, 9.256, 3.846], [1.846, 4.642, 3.864], [4.425, 1.706, 12.146], [0.734, 5.076, 0.475], [0.993, 1.439, 10.855], [9.353, 12.479, 3.864], [2.018, 2.051, 6.549], [3.431, 3.976, 9.394], [2.497, 10.994, 9.543], [8.203, 9.039, 4.145], [6.265, 10.908, 10.177], [6.833, 7.639, 7.237], [6.349, 5.182, 4.599], [5.388, 5.255, 12.409], [2.434, 10.586, 3.59], [5.98, 11.084, 1.103], [10.966, 8.158, 0.827], [8.638, 10.966, 7.119], [9.695, 6.975, 10.211], [2.314, 11.622, 0.016], [4.906, 8.614, 4.303], [8.824, 5.601, 0.843]], "Sb": [[12.032, 12.718, 11.205], [10.479, 6.51, 2.532], [0.27, 4.879, 7.14], [10.858, 9.102, 9.384], [5.096, 9.852, 12.103], [2.685, 4.266, 1.613], [9.554, 11.061, 1.71], [7.585, 12.836, 0.44], [5.801, 0.14, 7.01], [0.105, 8.294, 11.167]]}}, "run_times": ["a learned potential's quench at 0.5 K/ps in LAMMPS, 4 melts to a run, 4 runs (400 atoms): 7,122 to 7,160 s each on 4 vCPUs (AMD EPYC).", "a learned potential's quench of 6 small cells in LAMMPS (81 atoms): 266 s on 4 vCPUs (AMD EPYC).", "r²SCAN-D3 relaxation, 6 runs (80 to 83 atoms): 101 to 202 s each on 16 vCPUs (AMD EPYC).", "r²SCAN-D3 single point, 6 runs (80 to 83 atoms): 11 to 12 s each on 16 vCPUs (AMD EPYC).", "HSE06 single point, 6 runs (80 to 83 atoms): 23 to 33 s each on 16 vCPUs (AMD EPYC)."]}